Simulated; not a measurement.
{"formula": "CsAlAs2O7", "space_group": "P-1", "property": "band gap", "method": {"name": "HSE06, without phonons or spin–orbit coupling, but for the values that name the coupling", "program": "dft", "known_error": "In our tests on crystals other than halides to which it gave 4 to 6 eV, HSE06 missed 14 measured band gaps by 0.4 eV on average, nearly always too narrow, and 28 edges of absorption by as much, either way."}, "notes": ["HSE06's band edges were sought on its k-mesh, at points where the ground state's bands lie at or near their edges, and where its own levels pointed to a narrower gap. So a place that symmetry doesn't fix is usually taken from those bands, and is only rough.", "Coordinates of k are in the reciprocal axes of the conventional cell."], "values": {"band_gap_eV": 5.43, "gap_type": "indirect", "valence_top_at": "near k = (0.19, −0.02, 0.4)", "conduction_bottom_at": "Γ", "least_direct_gap_eV": 5.51, "least_direct_gap_at": "Γ", "band_gap_with_spin_orbit_eV": 5.43}, "structure": {"cell": {"a": 6.333, "b": 6.413, "c": 8.464, "alpha": 97.22, "beta": 102.34, "gamma": 102.35}, "sites": [["Cs", "1a", 0, 0, 0], ["Cs", "1b", 0, 0, 0.5], ["Al", "2i", 0.3716, 0.6758, 0.2343], ["As", "2i", 0.1852, 0.4792, 0.8198], ["As", "2i", 0.4954, 0.2349, 0.3365], ["O", "2i", 0.0794, 0.6569, 0.2623], ["O", "2i", 0.2302, 0.6595, 0.6802], ["O", "2i", 0.2398, 0.6338, 0.0025], ["O", "2i", 0.3336, 0.3737, 0.2337], ["O", "2i", 0.3389, 0.2996, 0.8028], ["O", "2i", 0.4142, 0.9799, 0.237], ["O", "2i", 0.4974, 0.2588, 0.5337]], "relaxed_in": "r²SCAN", "starting_structure": "a guess, made by putting other elements into another crystal's structure, and relaxing or resizing it with learned potentials"}, "ground_state": {"method": "r²SCAN", "program": "dft", "energy_above_hull_meV_per_atom": 0, "band_gap_eV": 4.2, "magnetic_order": "none"}, "notes_on_the_results": {"notes": ["Spin–orbit coupling doesn't change the gap in r²SCAN on this structure, and so is taken not to change HSE06's."]}, "run_times": {"this_property": ["HSE06 single point with band energies (22 atoms, 18 k-points, bands at 7 k-points): 28 s on 16 vCPUs (Intel Xeon).", "r²SCAN+SOC single point with band energies (22 atoms, 30 k-points, with a search for the band edges over many further k-points): 26 s on 16 vCPUs (Intel Xeon).", "Together these used 14 vCPU-minutes.", "Of these, the runs added for a study of the band edges with spin–orbit coupling (methods run: r²SCAN+SOC) used 6.9 vCPU-minutes.", "A calculation may also rest on runs that weren't added for it."]}}